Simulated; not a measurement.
{"material": "P4₂/nmc HfO₂(101) on Immm Sr₂PdO₃(001)", "family": "junctions of semiconductors and insulators", "design": {"substrate": "Sr2PdO3", "film": "HfO2 P4_2/nmc", "fit": 1}, "method": "One abrupt interface between two stoichiometric slabs in vacuum, at 0 K, with the film strained to the substrate. Indices are on the axes of each space group's standard setting. Each crystal was relaxed beforehand in r²SCAN+rVV10 in VASP. The learned potential PET-MAD ranked its faces and endings, and with D3 chose the arrangement, and but for magnetic metals and some other magnets set the film's thinning and inner displacements and each slab's far face, which DFT holds as they are. r²SCAN+rVV10 in our DFT code (PAW, 480 eV, dipole correction) relaxed up to 6 Å on each side of the interface, and the same atoms of each slab alone, for up to three pairs of endings. The values are those of the pair with the highest work of separation less the cost of its two cuts, which is the potential's less what the bare slabs gain in DFT. Band edges are those of the unstrained bulk crystals in HSE06, plus any spin–orbit shift from r²SCAN in VASP, lined up by the atoms' potentials in each slab's middle, and followed to the interface along any field there.", "check_against_measurements": {"summary": "The valence offsets were compared with published measurements on 103 pairs, whatever face was measured, and the conduction offsets on 40, many of them derived from measured gaps. They were 0.91 and 0.93 eV off (root mean square). Half of the valence offsets were within 0.38 eV, but 19 missed by over 1 eV, and the worst by 3.9 eV. Sorted afterwards, those with a face that is said to be made neutral by a partly filled plane, or with a warning of a field, did no better than predicting no change, and those with a gap of over 6 eV were about 1.2 eV off. The work and the dipole are unchecked. About a fifth of the library was added after this comparison: most of its magnets, ordered alloys and semimetals, every crystal of over 24 atoms, and those with Pr, Nd or a noble gas.", "properties": {"valence offset": {"bar": "missed, with a mean error in a change of 0.92 eV, against a bar of 0.35 and 1.76 for predicting no change", "least_change_taken_as_resolved": "0.95 eV"}, "conduction offset": {"bar": "missed, with a mean error in a change of 0.70 eV, against a bar of 0.35 and 1.42 for predicting no change", "least_change_taken_as_resolved": "0.95 eV"}}}, "known_limit": "Our DFT code often warns that a k-mesh, which is shifted off Γ, lacks the crystal's symmetry. For 107 bulk crystals with that warning, the HSE06 gaps were within 0.1 eV of VASP's. Its effect on the slabs is untested.", "warnings": ["Nothing tests how far the two crystals would react in time, or whether this interface could be grown. Other faces, endings or oxygen contents can give very different values."], "substrate": {"formula": "Sr2PdO3", "space_group": "Immm", "lattice_lengths_A": [3.518, 3.992, 12.779], "face": "(001)", "cells_in_the_ending": 1, "outer_planes_before_relaxing": "SrO, PdO at 2.0 Å", "on_the_relaxed_bare_face": "each element's outermost atom lies at a depth of 0.0 Å for O, 0.2 Å for Sr and 2.0 Å for Pd", "hse06_gap_eV": 2.03, "r2scan_rvv10_gap_without_spin_orbit_coupling_eV": 0.57, "spin_orbit_coupling_included": true, "bare_ionisation_energy_eV": 3.9, "bare_electron_affinity_eV": 1.87}, "film": {"formula": "HfO2", "space_group": "P4_2/nmc", "lattice_lengths_A": [3.564, 3.564, 5.152], "face": "(101)", "cells_in_the_ending": 1, "outer_planes_before_relaxing": "O₂, Hf₂ at 0.9 Å, O₂ at 1.6 Å, O₂ at 3.1 Å", "on_the_relaxed_bare_face": "each element's outermost atom lies at a depth of 0.0 Å for O and 0.9 Å for Hf", "note": "The lattice lengths are the unstrained crystal's, and the bare levels the strained film's.", "hse06_gap_eV": 6.3, "r2scan_rvv10_gap_without_spin_orbit_coupling_eV": 5.16, "spin_orbit_coupling_included": true, "bare_ionisation_energy_eV": 8.47, "bare_electron_affinity_eV": 2.16}, "fit": "2 cells of HfO₂(101) on 3 of Sr₂PdO₃(001), with [010] along [100], in 42.1 Å² and 156 atoms; the film is strained by −1.3% and −4.4% in the plane and +5.8% along its normal", "values": {"valence_offset_eV": -2.23, "conduction_offset_eV": 2.04, "work_of_separation_J_per_m2": 1.25, "shortest_distance_across_A": 1.99, "interface_dipole_eV": 2.34, "alignment": "straddling (type I), with the lower conduction edge in Sr₂PdO₃ and the higher valence edge in Sr₂PdO₃"}, "standard_errors": {}, "definitions": {"valence_offset_eV": "The film's valence edge less the substrate's.", "conduction_offset_eV": "The film's conduction edge less the substrate's.", "work_of_separation_J_per_m2": "The energy to part the interface into two relaxed slabs, with the film still strained.", "shortest_distance_across_A": "The shortest distance between an atom of the substrate and one of the film.", "interface_dipole_eV": "How far joining raises the film's levels against the substrate's, from where a common vacuum level puts them."}, "search": ["the learned potential PET-MAD, with D3's dispersion, relaxed 32 placings, and has a work of separation of 1.32 J/m² for this one", "Sr₂PdO₃ ends, before relaxing and in one cell of its face, in SrO, PdO at 2.0 Å", "HfO₂ ends, before relaxing and in one cell of its face, in O₂, Hf₂ at 0.9 Å, O₂ at 1.6 Å, O₂ at 3.1 Å"], "other_endings": [], "bonding": "shortest distance across 1.99 Å (Hf–O, the film's atom first); contacts within 1.17 times their covalent radii and 0.7 Å of both atoms' shortest: Hf–O 2.4 per nm² at 1.99 Å, O–Sr 9.5 per nm² at 2.41–3.01 Å, Hf–Sr 2.4 per nm² at 3.42 Å", "structure": {"cell_A": [[3.518, 0.0, 0.0], [0.0, 11.977, 0.0], [0.0, 0.0, 60.48]], "symbols": "O Sr Pd O Sr O O Sr Pd O Sr O O Sr Pd O Sr O O Sr Pd O Sr O O Sr Pd O Sr O O Sr Pd O Sr O O Sr Pd O Sr O O Sr Pd O Sr O O Sr Pd O Sr O O Sr Pd O Sr O O Sr Pd O Sr O O Sr Pd O Sr O O O Hf Hf O O O O Hf Hf O O O O Hf Hf O O O O Hf Hf O O O O Hf Hf O O O O Hf Hf O O O O Hf Hf O O O O Hf Hf O O O O Hf Hf O O O O Hf Hf O O O O Hf Hf O O O O Hf Hf O O O O Hf Hf O O O O Hf Hf O O", "substrate_atoms": 72, "positions_from_the_learned_potential_A": [[1.76, 2.0, 7.24], [3.52, 11.98, 7.38], [1.76, 1.99, 9.28], [1.75, 3.99, 9.19], [3.52, 3.99, 11.14], [1.76, 1.99, 11.32], [0.0, 3.99, 13.6], [1.76, 2.0, 13.77], [0.0, 3.99, 15.65], [0.0, 2.0, 15.65], [1.76, 2.0, 17.53], [0.0, 3.99, 17.7], [1.76, 2.0, 19.99], [3.52, 0.0, 20.16], [1.76, 2.0, 22.04], [1.76, 3.99, 22.04], [0.0, 3.99, 23.92], [1.76, 2.0, 24.09], [3.5, 11.91, 26.33], [1.62, 1.99, 26.5], [3.49, 0.04, 28.37], [3.25, 2.02, 28.27], [1.81, 2.06, 30.42], [3.47, 0.14, 30.35], [1.76, 5.99, 7.24], [3.52, 3.99, 7.38], [1.76, 5.99, 9.28], [1.75, 7.98, 9.19], [3.52, 7.98, 11.14], [1.76, 5.99, 11.32], [0.0, 7.98, 13.6], [1.76, 5.99, 13.77], [0.0, 7.98, 15.65], [0.0, 5.99, 15.65], [1.76, 5.99, 17.53], [0.0, 7.98, 17.7], [1.76, 5.99, 19.99], [3.52, 3.99, 20.16], [1.76, 5.99, 22.04], [1.76, 7.98, 22.04], [0.0, 7.98, 23.92], [1.76, 5.99, 24.09], [0.05, 4.08, 26.32], [1.86, 5.97, 26.6], [0.07, 3.99, 28.37], [0.35, 5.98, 28.62], [1.96, 5.74, 30.48], [0.11, 3.88, 30.33], [1.76, 9.98, 7.24], [3.52, 7.98, 7.38], [1.76, 9.98, 9.28], [1.75, 11.98, 9.19], [3.52, 11.98, 11.14], [1.76, 9.98, 11.32], [0.0, 11.98, 13.6], [1.76, 9.98, 13.77], [0.0, 11.98, 15.65], [0.0, 9.98, 15.65], [1.76, 9.98, 17.53], [0.0, 11.98, 17.7], [1.76, 9.98, 19.99], [3.52, 7.98, 20.16], [1.76, 9.98, 22.04], [1.76, 11.98, 22.04], [0.0, 11.98, 23.92], [1.76, 9.98, 24.09], [0.04, 7.98, 26.55], [1.73, 10.0, 26.6], [0.12, 7.96, 28.59], [3.37, 9.98, 28.57], [1.66, 10.27, 30.34], [0.32, 7.86, 30.88], [0.41, 3.3, 53.24], [2.18, 6.53, 53.08], [2.19, 4.44, 52.35], [0.42, 7.44, 52.31], [0.42, 5.27, 51.66], [2.18, 8.58, 51.44], [0.42, 7.31, 50.21], [2.18, 4.68, 49.96], [2.17, 8.53, 49.39], [0.42, 5.48, 49.22], [0.42, 3.34, 48.69], [2.18, 6.72, 48.38], [0.42, 5.38, 47.13], [2.18, 8.81, 46.81], [2.18, 6.65, 46.32], [0.42, 3.58, 46.08], [0.42, 7.41, 45.6], [2.18, 4.85, 45.27], [0.42, 3.45, 44.03], [2.18, 6.87, 43.71], [2.18, 4.72, 43.22], [0.42, 7.63, 42.98], [0.42, 5.48, 42.5], [2.18, 2.91, 42.17], [0.42, 7.5, 40.93], [2.18, 4.94, 40.61], [2.18, 8.77, 40.12], [0.42, 5.69, 39.88], [0.42, 3.54, 39.4], [2.18, 6.96, 39.07], [0.4, 5.62, 37.82], [2.19, 3.09, 37.41], [2.17, 6.93, 37.05], [0.43, 3.89, 36.75], [0.41, 7.64, 36.24], [2.13, 5.25, 35.83], [0.35, 3.83, 34.71], [2.11, 7.15, 33.62], [2.12, 4.97, 33.78], [0.33, 8.0, 32.87], [0.36, 5.56, 32.76], [2.06, 2.96, 32.9], [0.41, 9.29, 53.24], [2.18, 0.54, 53.08], [2.19, 10.43, 52.35], [0.42, 1.45, 52.31], [0.42, 11.26, 51.66], [2.18, 2.59, 51.44], [0.42, 1.32, 50.21], [2.18, 10.67, 49.96], [2.17, 2.54, 49.39], [0.42, 11.47, 49.22], [0.42, 9.33, 48.69], [2.18, 0.73, 48.38], [0.42, 11.37, 47.13], [2.18, 2.82, 46.81], [2.18, 0.67, 46.32], [0.42, 9.57, 46.08], [0.42, 1.43, 45.6], [2.18, 10.84, 45.27], [0.42, 9.44, 44.03], [2.18, 0.89, 43.71], [2.18, 10.71, 43.22], [0.42, 1.64, 42.98], [0.42, 11.46, 42.5], [2.18, 8.9, 42.17], [0.42, 1.51, 40.93], [2.18, 10.92, 40.61], [2.18, 2.78, 40.12], [0.42, 11.68, 39.88], [0.42, 9.53, 39.4], [2.18, 0.97, 39.07], [0.42, 11.59, 37.76], [2.17, 9.02, 37.45], [2.2, 0.85, 36.99], [0.42, 9.74, 36.6], [0.45, 1.71, 36.24], [2.18, 10.98, 35.94], [0.42, 9.67, 34.51], [2.22, 1.08, 34.63], [2.22, 10.96, 33.88], [0.5, 1.91, 33.97], [0.47, 11.93, 33.12], [2.18, 9.46, 32.53]], "relaxed_positions_A": [[1.76, 2.0, 7.24], [3.52, 11.98, 7.38], [1.76, 1.99, 9.28], [1.75, 3.99, 9.19], [3.52, 3.99, 11.14], [1.76, 1.99, 11.32], [0.0, 3.99, 13.6], [1.76, 2.0, 13.77], [0.0, 3.99, 15.65], [0.0, 2.0, 15.65], [1.76, 2.0, 17.53], [0.0, 3.99, 17.7], [1.76, 2.0, 19.99], [3.52, 0.0, 20.16], [1.76, 2.0, 22.04], [1.76, 3.99, 22.04], [0.0, 3.99, 23.92], [1.76, 2.0, 24.09], [3.51, 11.91, 26.32], [1.63, 2.0, 26.5], [3.5, 0.04, 28.38], [3.26, 2.02, 28.27], [1.82, 2.07, 30.39], [3.49, 0.14, 30.37], [1.76, 5.99, 7.24], [3.52, 3.99, 7.38], [1.76, 5.99, 9.28], [1.75, 7.98, 9.19], [3.52, 7.98, 11.14], [1.76, 5.99, 11.32], [0.0, 7.98, 13.6], [1.76, 5.99, 13.77], [0.0, 7.98, 15.65], [0.0, 5.99, 15.65], [1.76, 5.99, 17.53], [0.0, 7.98, 17.7], [1.76, 5.99, 19.99], [3.52, 3.99, 20.16], [1.76, 5.99, 22.04], [1.76, 7.98, 22.04], [0.0, 7.98, 23.92], [1.76, 5.99, 24.09], [0.04, 4.08, 26.31], [1.86, 5.97, 26.59], [0.07, 3.99, 28.36], [0.35, 5.99, 28.62], [1.96, 5.74, 30.46], [0.11, 3.89, 30.34], [1.76, 9.98, 7.24], [3.52, 7.98, 7.38], [1.76, 9.98, 9.28], [1.75, 11.98, 9.19], [3.52, 11.98, 11.14], [1.76, 9.98, 11.32], [0.0, 11.98, 13.6], [1.76, 9.98, 13.77], [0.0, 11.98, 15.65], [0.0, 9.98, 15.65], [1.76, 9.98, 17.53], [0.0, 11.98, 17.7], [1.76, 9.98, 19.99], [3.52, 7.98, 20.16], [1.76, 9.98, 22.04], [1.76, 11.98, 22.04], [0.0, 11.98, 23.92], [1.76, 9.98, 24.09], [0.03, 7.98, 26.54], [1.74, 10.0, 26.6], [0.11, 7.97, 28.58], [3.37, 9.98, 28.57], [1.66, 10.28, 30.34], [0.32, 7.85, 30.89], [0.41, 3.3, 53.25], [2.18, 6.52, 53.08], [2.18, 4.44, 52.35], [0.42, 7.43, 52.31], [0.42, 5.27, 51.66], [2.17, 8.57, 51.45], [0.41, 7.3, 50.21], [2.18, 4.68, 49.96], [2.17, 8.52, 49.4], [0.42, 5.47, 49.23], [0.41, 3.34, 48.69], [2.17, 6.72, 48.38], [0.41, 5.38, 47.13], [2.17, 8.81, 46.81], [2.17, 6.65, 46.33], [0.42, 3.57, 46.08], [0.41, 7.41, 45.61], [2.17, 4.84, 45.28], [0.41, 3.44, 44.03], [2.17, 6.87, 43.71], [2.17, 4.71, 43.23], [0.42, 7.62, 42.98], [0.41, 5.47, 42.51], [2.17, 2.91, 42.18], [0.41, 7.49, 40.93], [2.17, 4.93, 40.61], [2.17, 8.76, 40.13], [0.42, 5.69, 39.88], [0.41, 3.53, 39.41], [2.17, 6.96, 39.08], [0.4, 5.61, 37.83], [2.19, 3.09, 37.42], [2.17, 6.92, 37.05], [0.43, 3.88, 36.75], [0.4, 7.63, 36.25], [2.13, 5.24, 35.83], [0.36, 3.82, 34.71], [2.11, 7.14, 33.64], [2.13, 4.97, 33.78], [0.33, 7.99, 32.88], [0.36, 5.56, 32.77], [2.07, 2.95, 32.91], [0.41, 9.29, 53.25], [2.18, 0.53, 53.08], [2.18, 10.42, 52.35], [0.42, 1.44, 52.31], [0.42, 11.25, 51.66], [2.17, 2.58, 51.45], [0.41, 1.31, 50.21], [2.18, 10.66, 49.96], [2.17, 2.53, 49.4], [0.42, 11.46, 49.23], [0.41, 9.32, 48.69], [2.17, 0.73, 48.38], [0.41, 11.37, 47.13], [2.17, 2.82, 46.81], [2.17, 0.66, 46.33], [0.42, 9.56, 46.08], [0.41, 1.42, 45.61], [2.17, 10.83, 45.28], [0.41, 9.43, 44.03], [2.17, 0.88, 43.71], [2.17, 10.7, 43.23], [0.42, 1.64, 42.98], [0.41, 11.46, 42.51], [2.17, 8.89, 42.18], [0.41, 1.5, 40.93], [2.17, 10.92, 40.61], [2.17, 2.77, 40.13], [0.42, 11.67, 39.88], [0.41, 9.52, 39.41], [2.17, 0.97, 39.08], [0.42, 11.57, 37.77], [2.17, 9.01, 37.46], [2.2, 0.84, 36.98], [0.41, 9.73, 36.61], [0.44, 1.7, 36.26], [2.17, 10.98, 35.95], [0.41, 9.66, 34.53], [2.21, 1.08, 34.64], [2.22, 10.96, 33.89], [0.49, 1.91, 33.96], [0.47, 11.92, 33.14], [2.18, 9.45, 32.54]], "largest_force_eV_per_A": 0.03}, "run_times": ["structure search with the learned potential PET-MAD and D3 (156 atoms): 557 s on 16 vCPUs (AMD EPYC).", "r²SCAN+rVV10 potentials and edges of a bulk crystal in our DFT code, 2 runs (6 atoms): 4 to 5 s each on 16 vCPUs (AMD EPYC).", "HSE06 band edges of a bulk crystal in our DFT code, 2 runs (6 atoms): 7 to 12 s each on 16 vCPUs (AMD EPYC).", "r²SCAN+rVV10 relaxation of a slab in our DFT code, 3 runs (72 to 156 atoms): 75 to 738 s each on 16 vCPUs (AMD EPYC, Intel Xeon).", "r²SCAN+rVV10 single point of a slab in our DFT code, 3 runs (72 to 156 atoms): 70 to 295 s each on 16 vCPUs (Intel Xeon)."]}